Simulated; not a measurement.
{"capacitor": "A film of wurtzite Al₀.₆₇Sc₀.₃₃N (0001), 8 cation planes thick, at the polar bulk's lattice, between Zr-ended ZrB₂(0001) electrodes", "model": "It's a periodic stack at 0 K, which starts as one domain with abrupt, coherent interfaces, though the search may move their outermost anions. One slab of the electrode joins the film's top to the next image's bottom, which shorts the capacitor. The cell's area is 27.6 Å², each plane has 3 of the film's cations, and the electrodes are strained onto it. The alloy is one ordered arrangement, with the same composition in every layer, and its rarer cations in zigzag chains of neighbours across the film, so its gap can differ from a random alloy's. Unless a change is named, the film starts stoichiometric, in whole bilayers. Polarisation is counted from the flat, layered form's, so it points to the metal-polar face.", "method": "Plane-wave PAW DFT in VASP 6.6.1 at 520 eV, with 6 irreducible k-points, Gaussian smearing of 0.15 eV and no spin. For each face the learned potential PET-MAD proposed structures, from a basin-hopping search of the registry and the outermost atoms' places, at one orientation of the electrode. Where it found several low ones, they were ranked by three DFT steps each, in a film of 6 cation planes whose middle was held as in the bulk. The whole stack's atoms and its third cell vector were then relaxed in r²SCAN+rVV10, with PET-MAD proposing the steps. Every other method is a single point on that structure. A barrier is the distance from the Fermi level to the film's band edge, extrapolated to its outermost cations along the straight line of the electrostatic potential at its middle's atoms, whose slope is the field. In a polar (001) fluorite that line is fitted with a tail from each face, which falls to 31% a plane, so its field is the one that the middle would have without the faces' distortions. r²SCAN+rVV10's edges are those of a crystal that repeats the film's middle, on a Γ-centred mesh and without spin–orbit coupling. Each other method's edges are those, moved by its difference from r²SCAN+rVV10 in the bulk. r²SCAN+rVV10, PBEsol, LDA and RPBE, whose gaps are too small, are each self-consistent in the whole stack, as is TASK, whose gap is wider. The values with HSE06's edges keep r²SCAN+rVV10's potential and Fermi level in the stack. Here HSE06 is also self-consistent in the whole stack, electrode included, on a coarser mesh of 2 irreducible k-points. Its difference from r²SCAN+rVV10 on that mesh is added to r²SCAN+rVV10's values on the usual one. A hybrid isn't reliable in metals, so neither HSE06 value is a reference for the other. As a second code, Quantum ESPRESSO 7.5 repeats PBEsol on the same structure and k-points, with PseudoDojo's norm-conserving pseudopotentials at 84 Ry.", "known_errors": "These ideal interfaces miss our marks against measured ones, which are rough, oxidised and full of defects. Our 52 barriers with HSE06's edges are a mean of 0.6 eV (28%) off, counting three that we couldn't calculate as wholly wrong, and their changes between electrodes 0.47 eV (94%), with 71% of signs right. In GaN the Fermi level always came out too near the valence band, by up to 1.2 eV. In our own tests, HSE06 in the whole stack differed from its edges alone by a mean of 0.15 eV, and by up to 0.7 (25%). An electrode twice as thick moved two stacks' barriers by up to 0.07 eV (3%), and Quantum ESPRESSO matched VASP's PBEsol barriers to a mean of 0.01 eV (under 1%). Faces of nearly the same energy can have very different barriers, and the search can miss a lower one. Between HfO₂, Hf₀.₅Zr₀.₅O₂ and ZrO₂ on one electrode, beyond the usual shift between those films, 30% of the barriers differed by over 0.25 eV (14% of their mean), and the worst by 2.5 eV, which can reverse the change on switching. So such a difference may come from the face that was found, and not from the film or electrode.", "numerical_checks": "The relaxation took 7 DFT points, and left a largest force of 0.028 eV/Å. A single point with spin ended with no moment over 0.05 µB. A finer k-mesh moves PBEsol's barriers by up to 0.030 eV (1.1% of its gap), and the voltage across the film from 1.333 to 1.296 V (by 3%).", "doubts": ["Some of these results are doubtful; see the notes after them."], "the_film's_bulk": {"lattice": "stress-free", "atoms_in_its_cell": 12, "that_cell's_r²SCAN+rVV10_edges_A": [5.636, 5.657, 4.96], "angles_deg": [90.0, 90.0, 119.9], "gaps_eV": {"r²SCAN+rVV10": 3.28, "PBEsol": 2.8, "LDA": 2.75, "RPBE": 2.94, "TASK": 3.93, "HSE06": 4.2}, "the_polar_phase's_r²SCAN+rVV10_polarisation_across_the_film_uC_per_cm2": 106.3, "its_PBEsol_optical_permittivity": 5.7}, "the_electrodes": {"crystal": "AlB₂-type ZrB₂", "face": "Zr-ended ZrB₂(0001)", "r²SCAN+rVV10_bulk_a_b_c_A": [3.165, 3.165, 3.546], "principal_strains_to_fit_the_film_percent": [3.3, 2.8], "atomic_planes": 7, "atoms_in_its_first_plane": {"Zr": 3}}, "outcome_polarised_upwards": "It stays polar, with 108% of the bulk's polarisation across its middle.", "barriers_at_the_bottom_and_top_eV": {"HSE06's edges on r²SCAN+rVV10's line-up": {"for_electrons": [-0.04, 1.5], "for_holes": [4.39, 2.84]}, "r²SCAN+rVV10": {"for_electrons": [-0.38, 1.16], "for_holes": [3.81, 2.27]}, "PBEsol": {"for_electrons": [-0.37, 0.96], "for_holes": [3.31, 1.98]}, "LDA": {"for_electrons": [-0.37, 0.92], "for_holes": [3.26, 1.98]}, "RPBE": {"for_electrons": [-0.35, 1.05], "for_holes": [3.44, 2.04]}, "TASK": {"for_electrons": [-0.35, 1.46], "for_holes": [4.42, 2.62]}, "HSE06 in the whole stack": {"for_electrons": [-0.33, 1.48], "for_holes": [4.67, 2.86]}, "PBEsol in Quantum ESPRESSO": {"for_electrons": [-0.37, 0.97], "for_holes": [3.32, 1.98]}}, "upward_field_in_the_film_MV_per_cm": {"HSE06 in the whole stack": 10.4}, "barriers_on_the_coarser_mesh_eV": {"r²SCAN+rVV10": {"for_electrons": [-0.42, 1.21], "for_holes": [3.85, 2.22]}, "HSE06": {"for_electrons": [-0.37, 1.53], "for_holes": [4.71, 2.81]}}, "notes_on_the_results": {"doubts": ["In this stack, in r²SCAN+rVV10 a band edge at a face is past the Fermi level, so carriers have spilled into the film. "]}, "run_times": ["search for an interface's structure with the learned potential PET-MAD, 2 runs (54 atoms): 210 to 225 s each on 32 vCPUs (AMD EPYC, Intel Xeon).", "first relaxation of a capacitor with the learned potential PET-MAD, 3 runs (66 to 78 atoms): 11 to 20 s each on 8 vCPUs (AMD EPYC).", "PBEsol single points of a capacitor, and of a crystal that repeats its film's middle, in Quantum ESPRESSO (78 atoms): 880 s on 32 vCPUs (AMD EPYC)."]}